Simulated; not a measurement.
{"formula": "V4WS8", "space_group": "P6_3/mmc", "property": "plasma frequency and Fermi velocity", "method": {"name": "r²SCAN", "program": "The DFT code and BoltzTraP2 26.3.1", "known_error": "In our tests on 28 metals, its plasma frequencies missed the measured ones by 13% in the median and were mostly too high, most of all in the magnets Fe and FeSn, at 1.7 and 2.6 times the measured."}, "notes": ["BoltzTraP2 interpolated the bands from 228 irreducible k-points. The sums over the Fermi surface are at 300 K, without spin–orbit coupling, averaged over magnetic domains. The plasma frequency is Drude's, unscreened. All electrons are taken to have one mean free path λ, which isn't calculated. Correlations that make electrons heavier are left out.", "These are the figures of the magnetic order that is given, and can change much with that order.", "The remaining notes are on the crystal's structure and ground state.", "The magnetic orders were compared without spin–orbit coupling, which is strong on W, and can change which is lowest.", "r²SCAN can give a metal moments that are too large, or that the real one lacks, and can choose the wrong order."], "caution": "Some of these results are doubtful; see the notes after them.", "structure": {"cell": {"a": 6.439, "c": 11.948}, "sites": [["W", "2a", 0, 0, 0], ["V", "2b", 0, 0, 0.25], ["V", "6h", 0.4916, 0.9832, 0.25], ["S", "4f", "1/3", "2/3", 0.124], ["S", "12k", 0.167, 0.334, 0.6284]], "relaxed_in": "r²SCAN", "starting_structure": "a guess, made by putting other elements into a known structure and scaling its cell"}, "values": {"plasma_frequency_eV": 0.45, "rms_fermi_velocity_1e5_m_per_s": 1.44, "resistivity_times_mean_free_path_1e-16_ohm_m2": 422, "lowest_plasma_frequency_eV": 0.42, "highest_plasma_frequency_eV": 0.46, "resistivity_times_mean_free_path_along_best_axis_1e-16_ohm_m2": 410, "resistivity_times_mean_free_path_along_worst_axis_1e-16_ohm_m2": 429, "spin_polarisation_of_current_percent": -51}, "ground_state": {"method": "r²SCAN", "program": "dft", "energy_above_hull_meV_per_atom": 164, "magnetic_order": "ferrimagnetic", "kind_of_order_is_decided_in_this_method": false}, "notes_on_the_results": {"notes": ["The plasma frequency is 0.46 eV in the ab plane and 0.42 along c, with a root mean square of 0.45.", "The resistivity times λ is 429 × 10⁻¹⁶ Ω m² in the ab plane and 410 along c, with a harmonic mean of 422.", "The mean plasma frequency is 0.22 eV for the majority spin and 0.39 eV for the minority spin, which add in squares. In these sums the two spins have 0.01 and 0.05 states per eV and atom, with root-mean-square velocities of 1.72 and 1.37 × 10⁵ m/s. With one relaxation time, the current's spin polarisation is 51%, in favour of the minority spin.", "In this method it has few carriers, whose number rests on a slight overlap of the bands, so these figures are only rough.", "The remaining notes are on the crystal's structure and ground state.", "The magnetic order is undecided, since the lowest states are too close to rank with confidence.", "In its magnetic order, a distortion shifts atoms by up to 0.01 Å, which is averaged out in the structure that is given.", "The ground state's bands, in r²SCAN, touch or overlap only slightly, and that functional can close a real gap.", "Spin–orbit coupling takes the ground state's density of states at the Fermi level from 0.07 to 0.10 per eV per atom."]}, "run_times": {"this_property": ["r²SCAN single point with band energies, 5 runs (26 atoms, 240 k-points, spin-polarised): from 84 s (bands at 40 k-points) to 5.0 min (bands at 320 k-points) on 16 vCPUs (AMD EPYC), summing to 16 min.", "BoltzTraP2, band interpolation and Boltzmann transport, 3 runs (26 atoms): from 3 s (11 bands, 40 irreducible k-points) to 4 s (12 bands, 93 irreducible k-points) on 4 vCPUs (AMD EPYC), summing to 10 s.", "Together these used 4.2 vCPU-hours."]}}